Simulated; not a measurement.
{"material": "amorphous Ge₂₉Si₉Te₄₇.₇Se₁₄.₃", "family": "chalcogenide glasses", "design": {"Ge": 29, "As": 0, "Sb": 0, "Si": 9, "Ga": 0, "chalcogens": {"Te": 77, "Se": 23}}, "nominal_atomic_percent": {"Ge": 29, "Si": 9, "Te": 47.74, "Se": 14.26}, "method": "One small cell of this glass, which a learned potential quenched from the melt. r²SCAN-D3 in the DFT code relaxed the atoms without spin, in a cell whose volume the potential had set, and HSE06 was run on the result. A gap lies between a cell's highest filled and lowest empty levels at Γ. The gap without tail states leaves about four orbitals per hundred atoms out of each band. The formation energy is from the elements' crystals, with no correction. The quench is many orders of magnitude faster than any real melt's, and the glass has no hydrogen or pores, so a deposited film may be denser or lighter. This composition may crystallise or unmix when it is really melted. In tests r²SCAN-D3 lowered the potential's resting cells by 20 to 75 meV/atom, so the potential's structures are approximate.", "check_against_measurements": "None of these values has been checked against measurements.", "atoms_in_the_cell": {"Ge": 23, "Se": 12, "Si": 7, "Te": 38}, "shows_crystalline_order": false, "formation_energy_ev_per_atom": -0.034, "r2scan_gap_ev": 0.182, "r2scan_gap_without_tail_states_ev": 1.213, "hse06_gap_ev": 0.313, "hse06_gap_without_tail_states_ev": 1.563, "relaxation": {"converged": true, "steps": 19, "energy_change_ev": -1.748, "largest_force_left_ev_per_angstrom": 0.035}, "structure_from_the_learned_potential": {"cubic_cell_side_angstrom": 13.842, "positions_angstrom": {"Ge": [[10.054, 3.777, 2.353], [1.303, 5.808, 9.563], [11.766, 7.227, 11.232], [12.193, 2.67, 11.044], [1.623, 11.312, 3.963], [4.319, 12.71, 5.832], [12.193, 9.118, 9.535], [4.201, 4.098, 0.03], [8.556, 9.336, 13.11], [1.42, 8.378, 1.659], [10.205, 11.025, 12.373], [10.427, 12.639, 3.763], [11.402, 1.425, 6.683], [4.835, 6.702, 8.455], [8.681, 8.213, 6.278], [10.34, 6.253, 13.12], [13.021, 5.986, 8.125], [13.187, 11.853, 1.232], [12.378, 13.202, 9.506], [2.698, 8.861, 5.975], [2.526, 9.983, 8.258], [4.375, 1.465, 2.666], [10.208, 1.385, 3.286]], "Se": [[6.816, 2.575, 9.145], [4.007, 0.644, 0.415], [3.961, 1.527, 10.885], [0.783, 3.339, 9.986], [12.158, 11.047, 3.2], [12.42, 8.188, 7.323], [8.412, 11.278, 3.696], [7.14, 2.347, 12.832], [9.33, 2.045, 5.44], [6.888, 12.975, 10.773], [4.317, 5.159, 10.299], [9.556, 13.118, 13.341]], "Si": [[7.946, 5.616, 4.079], [6.242, 1.326, 10.964], [0.937, 2.687, 7.797], [6.287, 0.648, 0.273], [7.311, 12.724, 13.022], [4.575, 3.097, 9.331], [8.184, 11.899, 5.875]], "Te": [[13.092, 0.628, 1.084], [10.47, 5.52, 4.301], [10.284, 11.001, 9.735], [3.4, 6.397, 6.301], [7.422, 6.195, 7.868], [10.48, 1.325, 9.31], [7.943, 8.006, 10.908], [0.264, 0.271, 7.433], [6.651, 0.043, 6.175], [0.378, 6.658, 11.916], [4.082, 4.142, 2.872], [4.307, 10.422, 4.464], [6.952, 0.788, 2.68], [6.442, 10.568, 0.158], [4.065, 7.894, 1.989], [12.825, 1.386, 3.812], [4.356, 8.876, 9.774], [11.585, 4.159, 0.265], [6.998, 7.912, 4.163], [9.683, 7.94, 1.131], [4.151, 6.769, 13.344], [0.649, 8.612, 4.322], [8.077, 5.513, 12.016], [2.671, 0.377, 4.365], [7.562, 4.489, 1.855], [10.984, 5.276, 9.58], [3.408, 2.806, 7.108], [1.913, 11.129, 1.27], [3.399, 12.449, 8.234], [13.344, 4.123, 6.263], [1.29, 4.453, 2.409], [6.706, 4.338, 5.881], [7.26, 10.186, 7.441], [10.639, 12.458, 6.428], [12.567, 10.269, 13.077], [0.539, 10.503, 9.944], [1.537, 3.661, 13.67], [13.456, 0.314, 11.751]]}}, "structure_relaxed_by_dft": {"cubic_cell_side_angstrom": 13.842, "positions_angstrom": {"Ge": [[10.348, 3.909, 2.38], [1.131, 6.259, 9.537], [11.573, 7.049, 11.256], [12.393, 2.9, 10.916], [1.429, 11.32, 4.031], [4.492, 12.627, 5.818], [12.012, 9.037, 9.599], [3.832, 4.238, 0.115], [8.566, 9.396, 13.09], [0.849, 8.282, 2.022], [10.191, 11.08, 12.354], [10.413, 12.548, 3.608], [11.465, 1.369, 6.655], [4.837, 6.704, 8.472], [8.416, 8.3, 6.164], [10.118, 6.312, 13.169], [12.785, 6.036, 8.229], [13.238, 11.898, 1.03], [12.486, 13.293, 9.502], [2.744, 8.767, 6.032], [2.586, 9.964, 8.205], [4.637, 1.227, 2.682], [10.464, 1.414, 3.007]], "Se": [[6.731, 2.62, 9.07], [4.005, 0.556, 0.458], [3.874, 1.664, 10.889], [0.85, 3.665, 9.8], [12.209, 11.013, 2.97], [11.811, 8.114, 7.412], [8.557, 10.889, 3.82], [7.085, 2.335, 12.753], [9.482, 1.989, 5.172], [6.724, 13.018, 10.616], [4.321, 5.246, 10.325], [9.504, 13.162, 13.229]], "Si": [[8.216, 5.7, 4.077], [6.159, 1.379, 10.89], [0.933, 2.914, 7.635], [6.279, 0.593, 0.191], [7.256, 12.72, 12.84], [4.527, 3.202, 9.35], [8.242, 11.833, 5.86]], "Te": [[13.197, 0.63, 0.594], [10.724, 6.155, 3.857], [10.267, 11.075, 9.707], [3.367, 6.277, 6.366], [7.421, 6.407, 8.002], [10.623, 1.448, 9.339], [8.186, 8.206, 10.782], [0.364, 0.476, 7.417], [6.784, 0.07, 6.034], [0.182, 6.562, 12.04], [4.444, 3.868, 2.856], [4.151, 10.376, 4.419], [7.084, 0.395, 2.559], [6.4, 10.583, 13.805], [3.299, 7.482, 2.589], [13.065, 1.145, 3.563], [4.47, 8.938, 9.713], [11.32, 4.132, 13.801], [6.716, 7.647, 4.175], [9.645, 8.052, 1.189], [4.36, 6.901, 0.142], [0.459, 8.705, 4.742], [7.798, 5.811, 12.084], [2.844, 0.325, 4.351], [7.768, 4.366, 1.993], [10.768, 5.118, 9.641], [3.486, 2.878, 7.063], [1.806, 10.9, 1.364], [3.371, 12.444, 8.135], [13.125, 4.302, 6.248], [1.639, 3.223, 3.161], [7.986, 4.278, 6.218], [7.08, 10.277, 7.401], [10.742, 12.442, 6.316], [12.591, 10.31, 12.938], [0.644, 9.988, 9.985], [1.133, 4.398, 0.682], [0.095, 0.387, 11.517]]}}, "run_times": ["a learned potential's quench at 0.5 K/ps in LAMMPS, 4 melts to a run, 4 runs (400 atoms): 4,224 to 4,235 s each on 4 vCPUs (AMD EPYC).", "a learned potential's quench of 6 small cells in LAMMPS (79 atoms): 141 s on 4 vCPUs (AMD EPYC).", "r²SCAN-D3 relaxation, 6 runs (78 to 80 atoms): 131 to 231 s each on 16 vCPUs (AMD EPYC, Intel Xeon).", "r²SCAN-D3 single point, 6 runs (78 to 80 atoms): 9 to 14 s each on 16 vCPUs (AMD EPYC, Intel Xeon).", "HSE06 single point, 6 runs (78 to 80 atoms): 26 to 69 s each on 16 vCPUs (AMD EPYC, Intel Xeon)."]}